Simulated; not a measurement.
{"material": "P-62m Pd₂Ge(10-10) on I-42d CuAlS₂(101)", "family": "metals on semiconductors and insulators", "design": {"substrate": "CuAlS2", "film": "Pd2Ge", "fit": 1}, "method": "One abrupt interface between two stoichiometric slabs in vacuum, at 0 K, with the film strained to the substrate. Indices are on the axes of each space group's standard setting. Each crystal was relaxed beforehand in r²SCAN+rVV10 in VASP. The learned potential PET-MAD ranked its faces and endings, and with D3 chose the arrangement, and but for magnetic metals and some other magnets set the film's thinning and inner displacements and each slab's far face, which DFT holds as they are. r²SCAN+rVV10 in our DFT code (PAW, 480 eV, dipole correction) relaxed up to 6 Å on each side of the interface, and the same atoms of each slab alone, for up to three pairs of endings. The values are those of the pair with the highest work of separation less the cost of its two cuts, which is the potential's. That pair's bare film is then compared, by its shape, with a table, made once beforehand, of the substrates that this library's calculations relaxed for the same cut of its face. Here the most like of them lies clearly above the lowest in a cell that tiles this one, of those with no more paired anions. So the film is also started from that lowest slab, strained to fit, and relaxed and run in the same way as the search's. It ends 0.16 J/m² lower, so the work of separation, the film's bare levels and the dipole are that film's. Band edges are those of the unstrained bulk crystals in HSE06, plus any spin–orbit shift, lined up by the atoms' potentials in each slab's middle, and followed to the interface along any field there. The spin–orbit shifts of CuAlS₂ are from r²SCAN in VASP.", "check_against_measurements": {"summary": "The barriers were compared with published measurements on 249 pairs, whatever face was measured and with a pair's two barriers related by its measured gap, and were 0.45 eV off for electrons and 0.53 for holes (root mean square), with the largest misses on wide gaps. Their differences between two substrates under one metal beat predicting none, though for electrons only narrowly without the gaps of over 5 eV, but those between two metals on one substrate didn't: they were 0.44 eV off against 0.38, though 70% of those measured at 0.2 eV or more had the right sign. The works were compared with those of 62 pairs, mostly from liquid drops on ceramics or glass and then raised by 28% (the median by which the solid metals' calculated surface energies exceed their liquids' measured surface tensions), and were 0.76 J/m² too high on average, most of all on nitrides, SiC and diamond, and their differences were worse than predicting none (1.04 against 0.54 J/m²). The dipole is unchecked. Where two metals' barriers were calculated to differ by 0.65 eV or more, the measured difference was typically a third of that, so a ranking of metals is the calculation's, and may not hold in real contacts. The 25 electron barriers that were calculated at 0.6 eV or less, with 1.5 eV or more for holes, were 0.5 eV too low on average. About a fifth of the library was added after this comparison: most of its magnets, ordered alloys and semimetals, every crystal of over 24 atoms, and those with Pr, Nd or a noble gas. Eleven electron barriers with those metals, seven of them Cr's, were then 0.77 eV off, or 0.43 without Cr on BN, which was 2.2 eV too low. Three more were stopped unfinished.", "properties": {"electron barrier": {"bar": "missed, with an error in a change of substrate of 0.63 eV, against a bar of 0.40 and 1.31 for predicting no change", "least_change_taken_as_resolved": "0.65 eV"}, "hole barrier": {"bar": "missed, with an error in a change of substrate of 0.80 eV, against a bar of 0.40 and 1.71 for predicting no change", "least_change_taken_as_resolved": "0.8 eV"}}, "failed": {"a barrier's change between two metals on one substrate": "an error of 0.44 eV, against a bar of 0.40 and 0.38 for predicting no change", "work of separation": "an error in a change of 1.04 J/m², against a bar of 0.45 and 0.54 for predicting no change"}}, "known_limit": "Against measurements of liquid metals on crystals with a gap, this method's works of separation did worse than predicting no change. They are those of ideal, clean faces, and can be many times the measured ones, above all on diamond, SiC and nitrides. Our DFT code often warns that a k-mesh, which is shifted off Γ, lacks the crystal's symmetry. For 107 bulk crystals with that warning, the HSE06 gaps were within 0.1 eV of VASP's. Its effect on the slabs is untested.", "warnings": ["Nothing tests how far the two crystals would react in time, or whether this interface could be grown. Other faces, endings or oxygen contents can give very different values."], "caution": "Some of these results are doubtful; see the notes after them.", "substrate": {"formula": "CuAlS2", "space_group": "I-42d", "lattice_lengths_A": [5.277, 5.277, 10.446], "face": "(101)", "cells_in_the_ending": 1, "outer_planes_before_relaxing": "Cu, S at 0.6 Å, Cu at 1.2 Å, S at 1.8 Å", "on_the_relaxed_bare_face": "each element's outermost atom lies at a depth of 0.0 Å for S, 0.5 Å for Cu and 1.9 Å for Al", "hse06_gap_eV": 3.14, "r2scan_rvv10_gap_without_spin_orbit_coupling_eV": 2.24, "spin_orbit_coupling_included": true, "bare_ionisation_energy_eV": 6.24, "bare_electron_affinity_eV": 3.11}, "film": {"formula": "Pd2Ge", "space_group": "P-62m", "lattice_lengths_A": [6.668, 6.668, 3.485], "face": "(10-10)", "cells_in_the_ending": 1, "outer_planes_before_relaxing": "Pd, Ge at 0.4 Å, Pd at 0.7 Å, Pd at 2.0 Å", "on_the_relaxed_bare_face": "each element's outermost atom lies at a depth of 0.0 Å for Pd and 0.2 Å for Ge", "note": "The lattice lengths are the unstrained crystal's, and the bare levels the strained film's.", "bare_work_function_eV": 4.73}, "fit": "4 cells of Pd₂Ge(10-10) on 3 of CuAlS₂(101), with [1-210] along [11-1], in 92.6 Å² and 168 atoms; the film is strained by +3.6% and −3.8% in the plane and +0.4% along its normal", "values": {"electron_barrier_eV": 1.93, "hole_barrier_eV": 1.21, "work_of_separation_J_per_m2": 1.09, "shortest_distance_across_A": 2.4, "interface_dipole_eV": -0.31}, "standard_errors": {"electron_barrier_eV": 0.05, "hole_barrier_eV": 0.05, "work_of_separation_J_per_m2": 0.01, "shortest_distance_across_A": 0.05, "interface_dipole_eV": 0.06}, "definitions": {"electron_barrier_eV": "The substrate's conduction edge less the Fermi level.", "hole_barrier_eV": "The Fermi level less the substrate's valence edge.", "work_of_separation_J_per_m2": "The energy to part the interface into two relaxed slabs, with the film still strained.", "shortest_distance_across_A": "The shortest distance between an atom of the substrate and one of the film.", "interface_dipole_eV": "How far joining raises the film's levels against the substrate's, from where a common vacuum level puts them.", "standard_errors": "Rough allowances for tied endings or joined cells, a field in a slab, charge in r²SCAN's bands or a semimetal's gap on the k-mesh. They aren't statistical, and leave out the method's own error."}, "search": ["the learned potential PET-MAD, with D3's dispersion, relaxed 96 placings of 6 pairs of endings, and has a work of separation of 1.30 J/m² for this one, against its own bare slabs", "CuAlS₂ ends, before relaxing and in one cell of its face, in Cu, S at 0.6 Å, Cu at 1.2 Å, S at 1.8 Å", "Pd₂Ge ends, before relaxing and in one cell of its face, in Pd, Ge at 0.4 Å, Pd at 0.7 Å, Pd at 2.0 Å"], "other_endings": ["with Pd₂Ge ending in Pd, Ge at 0.3 Å, Pd at 0.7 Å, Pd₂Ge at 2.3 Å, the search's own cells rank 0.09 J/m² behind in the same DFT, and that pair was taken no further", "with CuAlS₂ ending in S, Al at 0.6 Å, S at 1.1 Å, Al at 1.7 Å, the search's own cells rank 0.10 J/m² behind in the same DFT, and that pair was taken no further", "another pair of endings ties with the first, in this ranking or in the potential's alone, so its values could have come first"], "bonding": "shortest distance across 2.40 Å (Ge–Cu, the film's atom first); contacts within 1.17 times their covalent radii and 0.7 Å of both atoms' shortest: Ge–Cu 5.4 per nm² at 2.40–2.62 Å, Pd–S 6.5 per nm² at 2.46–2.83 Å, Pd–Cu 18.3 per nm² at 2.47–3.00 Å", "structure": {"cell_A": [[-2.639, 5.852, 0.0], [-13.193, -5.852, 0.0], [0.0, 0.0, 43.2]], "symbols": "S Al S Al S Cu S Cu S Al S Al S Cu S Cu S Al S Al S Cu S Cu S Al S Al S Cu S Cu S Al S Al S Cu S Cu S Al S Al S Cu S Cu S Al S Al S Cu S Cu S Al S Al S Cu S Cu S Al S Al S Cu S Cu S Al S Al S Cu S Cu S Al S Al S Cu S Cu S Al S Al S Cu S Cu Pd Pd Ge Pd Ge Pd Pd Ge Pd Pd Pd Ge Pd Ge Pd Pd Ge Pd Pd Pd Ge Pd Ge Pd Pd Ge Pd Pd Pd Ge Pd Ge Pd Pd Ge Pd Pd Pd Ge Pd Ge Pd Pd Ge Pd Pd Pd Ge Pd Ge Pd Pd Ge Pd Pd Pd Ge Pd Ge Pd Pd Ge Pd Pd Pd Ge Pd Ge Pd Pd Ge Pd", "substrate_atoms": 96, "positions_from_the_learned_potential_A": [[-9.23, 1.63, 7.04], [-8.33, 3.2, 8.2], [-3.97, 5.18, 7.97], [-5.27, 0.97, 8.68], [-6.5, 2.79, 9.38], [-5.12, 4.57, 9.84], [-9.26, 0.42, 10.49], [-7.96, 2.21, 11.04], [-3.95, 4.0, 11.72], [-5.28, -0.1, 12.27], [-6.56, 1.66, 12.86], [-5.28, 3.42, 13.45], [-3.96, -0.68, 14.0], [-7.92, 1.09, 14.62], [-3.99, 2.85, 15.21], [-5.28, -1.24, 15.8], [-6.6, 0.54, 16.42], [-5.28, 2.28, 16.98], [-6.56, 4.04, 17.57], [-2.64, -0.05, 18.16], [-9.24, 1.7, 18.71], [-7.92, 3.47, 19.33], [-3.97, 5.24, 19.91], [-5.26, 1.11, 20.5], [-6.57, 2.9, 21.08], [-5.24, 4.64, 21.67], [-9.23, 0.48, 22.39], [-7.91, 2.26, 22.79], [-3.94, 4.06, 23.43], [-10.49, -0.48, 24.73], [-6.57, 1.7, 24.5], [-5.97, 3.81, 24.88], [-3.95, 1.63, 7.04], [-3.05, 3.2, 8.2], [-11.89, -0.67, 7.97], [-13.18, -4.88, 8.68], [-14.42, -3.06, 9.38], [-13.04, -1.28, 9.84], [-3.99, 0.42, 10.49], [-2.68, 2.21, 11.04], [-11.86, -1.85, 11.72], [-2.64, 5.75, 12.27], [-1.28, 1.66, 12.86], [-13.19, -2.43, 13.45], [-14.51, -0.68, 14.0], [-2.64, 1.09, 14.62], [-11.91, -3.0, 15.21], [-2.64, 4.61, 15.8], [-1.32, 0.54, 16.42], [-13.19, -3.57, 16.98], [-14.48, -1.81, 17.57], [-13.19, -0.05, 18.16], [-3.96, 1.7, 18.71], [-2.64, 3.47, 19.33], [-11.88, -0.59, 19.91], [-13.17, -4.72, 20.53], [-14.49, -2.93, 21.1], [-13.17, -1.17, 21.67], [-3.87, 0.57, 22.24], [-2.59, 2.33, 22.86], [-11.92, -1.81, 23.45], [-4.93, 0.01, 24.17], [-1.48, 1.55, 24.65], [-13.76, -2.12, 24.85], [-11.87, -4.23, 7.04], [-10.97, -2.65, 8.2], [-6.61, -0.67, 7.97], [-10.54, 0.97, 8.68], [-9.14, -3.06, 9.38], [-7.76, -1.28, 9.84], [-14.54, 0.42, 10.49], [-10.6, -3.64, 11.04], [-6.58, -1.85, 11.72], [-10.55, -0.1, 12.27], [-11.84, 1.66, 12.86], [-7.92, -2.43, 13.45], [-9.24, -0.68, 14.0], [-13.19, 1.09, 14.62], [-9.27, 2.85, 15.21], [-10.55, -1.24, 15.8], [-11.87, 0.54, 16.42], [-10.55, 2.28, 16.98], [-9.2, -1.81, 17.57], [-7.92, -0.05, 18.16], [-11.87, -4.16, 18.71], [-10.55, -2.38, 19.33], [-6.62, -0.62, 19.91], [-10.48, 1.14, 20.58], [-9.23, -2.93, 21.08], [-7.91, -1.19, 21.67], [-14.49, 0.54, 22.31], [-10.55, -3.54, 22.84], [-6.42, -1.69, 23.34], [-15.61, -0.19, 24.21], [-11.58, 1.81, 24.27], [-8.09, -1.91, 24.81], [-6.5, 3.59, 35.77], [-3.93, 2.31, 36.11], [-4.9, 0.05, 36.16], [-2.95, 0.11, 34.62], [-4.59, 3.74, 34.21], [-5.45, 1.27, 33.83], [-4.19, -1.53, 32.6], [-3.3, 0.89, 32.29], [-4.29, 3.08, 31.89], [-5.25, 0.77, 30.4], [-2.73, -0.5, 30.34], [-6.27, 3.06, 30.3], [-4.16, 3.05, 28.93], [-3.43, 0.79, 28.38], [-3.99, -1.75, 27.97], [-5.4, 1.5, 26.89], [-4.34, 3.97, 26.68], [-3.03, 0.16, 26.06], [-3.2, 5.05, 35.77], [-13.83, -2.08, 36.11], [-1.6, 1.51, 36.16], [-12.84, -4.27, 34.62], [-14.48, -0.64, 34.21], [-2.15, 2.73, 33.83], [-0.89, -0.07, 32.6], [-13.19, -3.5, 32.29], [-14.18, -1.31, 31.89], [-1.9, 2.19, 30.45], [-12.54, -4.85, 30.36], [-2.99, 4.59, 30.42], [-14.3, -1.4, 28.85], [-13.06, -3.45, 28.41], [-0.92, 0.04, 28.18], [-2.16, 2.7, 26.92], [-14.62, -0.59, 26.49], [-12.61, -4.13, 26.13], [-13.09, 0.66, 35.77], [-10.53, -0.62, 36.11], [-11.5, -2.88, 36.16], [-9.55, -2.81, 34.62], [-11.18, 0.82, 34.21], [-12.04, -1.66, 33.83], [-10.78, -4.46, 32.6], [-9.89, -2.04, 32.29], [-10.88, 0.15, 31.89], [-11.84, -2.14, 30.4], [-9.29, -3.42, 30.34], [-12.87, 0.13, 30.35], [-10.79, 0.14, 28.95], [-9.96, -2.08, 28.43], [-10.75, -4.69, 28.1], [-12.2, -1.41, 26.94], [-11.25, 0.91, 26.66], [-9.94, -2.85, 26.17], [-9.79, 2.13, 35.77], [-7.23, 0.85, 36.11], [-8.2, -1.41, 36.16], [-6.25, -1.35, 34.62], [-7.89, 2.28, 34.21], [-8.74, -0.2, 33.83], [-7.48, -3.0, 32.6], [-6.59, -0.57, 32.29], [-7.59, 1.61, 31.89], [-8.49, -0.7, 30.42], [-5.95, -1.92, 30.27], [-9.56, 1.67, 30.39], [-7.63, 1.54, 28.8], [-6.56, -0.58, 28.31], [-7.54, -2.97, 28.01], [-8.85, -0.18, 26.77], [-8.06, 2.19, 26.47], [-5.95, -1.29, 26.1]], "relaxed_positions_A": [[-9.23, 1.63, 7.04], [-8.33, 3.2, 8.2], [-3.97, 5.18, 7.97], [-5.27, 0.97, 8.68], [-6.5, 2.79, 9.38], [-5.12, 4.57, 9.84], [-9.26, 0.42, 10.49], [-7.96, 2.21, 11.04], [-3.95, 4.0, 11.72], [-5.28, -0.1, 12.27], [-6.56, 1.66, 12.86], [-5.28, 3.42, 13.45], [-3.96, -0.68, 14.0], [-7.92, 1.09, 14.62], [-3.99, 2.85, 15.21], [-5.28, -1.24, 15.8], [-6.6, 0.54, 16.42], [-5.28, 2.28, 16.98], [-6.56, 4.04, 17.57], [-2.64, -0.05, 18.16], [-9.24, 1.7, 18.71], [-7.92, 3.47, 19.33], [-3.99, 5.22, 19.92], [-5.22, 1.11, 20.55], [-6.57, 2.9, 21.1], [-5.21, 4.61, 21.73], [-9.22, 0.5, 22.38], [-7.89, 2.26, 22.82], [-3.85, 4.04, 23.44], [-10.58, -0.45, 24.73], [-6.54, 1.69, 24.51], [-6.46, 3.74, 25.37], [-3.95, 1.63, 7.04], [-3.05, 3.2, 8.2], [-11.89, -0.67, 7.97], [-13.18, -4.88, 8.68], [-14.42, -3.06, 9.38], [-13.04, -1.28, 9.84], [-3.99, 0.42, 10.49], [-2.68, 2.21, 11.04], [-11.86, -1.85, 11.72], [-2.64, 5.75, 12.27], [-1.28, 1.66, 12.86], [-13.19, -2.43, 13.45], [-14.51, -0.68, 14.0], [-2.64, 1.09, 14.62], [-11.91, -3.0, 15.21], [-2.64, 4.61, 15.8], [-1.32, 0.54, 16.42], [-13.19, -3.57, 16.98], [-14.48, -1.81, 17.57], [-13.19, -0.05, 18.16], [-3.96, 1.7, 18.71], [-2.64, 3.47, 19.33], [-11.88, -0.6, 19.91], [-13.17, -4.75, 20.51], [-14.47, -2.96, 21.08], [-13.19, -1.19, 21.64], [-3.87, 0.53, 22.32], [-2.56, 2.3, 22.85], [-11.93, -1.83, 23.42], [-4.91, 0.03, 24.34], [-1.4, 1.55, 24.65], [-13.73, -2.09, 24.87], [-11.87, -4.23, 7.04], [-10.97, -2.65, 8.2], [-6.61, -0.67, 7.97], [-10.54, 0.97, 8.68], [-9.14, -3.06, 9.38], [-7.76, -1.28, 9.84], [-14.54, 0.42, 10.49], [-10.6, -3.64, 11.04], [-6.58, -1.85, 11.72], [-10.55, -0.1, 12.27], [-11.84, 1.66, 12.86], [-7.92, -2.43, 13.45], [-9.24, -0.68, 14.0], [-13.19, 1.09, 14.62], [-9.27, 2.85, 15.21], [-10.55, -1.24, 15.8], [-11.87, 0.54, 16.42], [-10.55, 2.28, 16.98], [-9.2, -1.81, 17.57], [-7.92, -0.05, 18.16], [-11.87, -4.16, 18.71], [-10.55, -2.38, 19.33], [-6.62, -0.61, 19.91], [-10.5, 1.14, 20.58], [-9.23, -2.92, 21.07], [-7.91, -1.18, 21.68], [-14.5, 0.53, 22.29], [-10.57, -3.56, 22.8], [-6.44, -1.69, 23.36], [-15.57, -0.19, 24.26], [-11.64, 1.78, 24.26], [-8.22, -1.88, 24.74], [-6.5, 3.6, 35.82], [-3.93, 2.32, 36.16], [-4.9, 0.06, 36.21], [-2.95, 0.12, 34.67], [-4.59, 3.75, 34.26], [-5.45, 1.28, 33.88], [-4.19, -1.52, 32.65], [-3.3, 0.9, 32.34], [-4.29, 3.09, 31.94], [-5.24, 0.8, 30.41], [-2.71, -0.47, 30.37], [-6.27, 3.09, 30.36], [-4.2, 3.05, 28.92], [-3.31, 0.85, 28.39], [-4.07, -1.59, 28.02], [-5.33, 1.4, 26.9], [-4.4, 3.89, 26.65], [-2.9, 0.16, 26.06], [-3.2, 5.06, 35.82], [-13.83, -2.07, 36.16], [-1.6, 1.52, 36.21], [-12.84, -4.26, 34.67], [-14.48, -0.63, 34.26], [-2.15, 2.74, 33.88], [-0.89, -0.06, 32.65], [-13.19, -3.49, 32.34], [-14.18, -1.3, 31.94], [-1.92, 2.23, 30.49], [-12.57, -4.85, 30.41], [-2.99, 4.58, 30.45], [-14.24, -1.38, 28.9], [-13.13, -3.47, 28.46], [-0.84, -0.07, 28.15], [-2.18, 2.76, 26.89], [-14.52, -0.55, 26.53], [-12.64, -4.11, 26.19], [-13.09, 0.67, 35.82], [-10.53, -0.61, 36.16], [-11.5, -2.87, 36.21], [-9.54, -2.8, 34.67], [-11.18, 0.83, 34.26], [-12.04, -1.65, 33.88], [-10.78, -4.45, 32.65], [-9.89, -2.03, 32.34], [-10.88, 0.16, 31.94], [-11.84, -2.14, 30.43], [-9.3, -3.4, 30.4], [-12.88, 0.15, 30.42], [-10.83, 0.15, 29.0], [-9.99, -2.07, 28.47], [-10.77, -4.65, 28.16], [-12.14, -1.38, 26.94], [-11.2, 0.93, 26.72], [-9.92, -2.9, 26.22], [-9.79, 2.14, 35.82], [-7.23, 0.86, 36.16], [-8.2, -1.4, 36.21], [-6.25, -1.34, 34.67], [-7.89, 2.29, 34.26], [-8.74, -0.19, 33.88], [-7.48, -2.99, 32.65], [-6.59, -0.56, 32.34], [-7.59, 1.62, 31.94], [-8.49, -0.66, 30.4], [-5.95, -1.9, 30.34], [-9.56, 1.69, 30.42], [-7.61, 1.62, 28.8], [-6.6, -0.54, 28.39], [-7.57, -2.94, 28.13], [-8.87, -0.22, 26.81], [-8.23, 2.2, 26.52], [-6.2, -1.29, 26.15]], "largest_force_eV_per_A": 0.038}, "notes_on_the_results": {"warnings": ["The joined cell has rearranged, moving an atom of Cu in CuAlS₂ by 1.2 Å, and another search could end elsewhere.", "The crystals have begun to react or mix, and the values include that. These atoms have lost at least half of their shortest bonds to their own crystal, and are bonded to the other: 1 Cu of CuAlS₂ (from S to Ge).", "Alone, the slab of Pd₂Ge has rearranged, moving an atom of Ge by 1.8 Å. Its bare levels are that slab's, and the work is measured against it.", "The joined cell is the search's own, and wasn't started again from the lower bare film, so it may not be the lowest. A lower one would have a higher work, and could have another line-up and dipole.", "The comparison with measurements had each search's own bare slabs and joined cell, so it doesn't test a work that is found this way."]}, "run_times": ["structure search with the learned potential PET-MAD and D3 (168 atoms): 482 s on 16 vCPUs (Intel Xeon).", "r²SCAN+rVV10 potentials and edges of a bulk crystal in our DFT code (8 atoms): 6 s on 16 vCPUs (AMD EPYC).", "HSE06 band edges of a bulk crystal in our DFT code (8 atoms): 15 s on 16 vCPUs (AMD EPYC).", "r²SCAN+rVV10 relaxation of a slab in our DFT code, 7 runs (72 to 168 atoms): 95 to 1,073 s each on 16 vCPUs (AMD EPYC, Intel Xeon).", "r²SCAN+rVV10 single point of a slab in our DFT code, 7 runs (72 to 168 atoms): 64 to 460 s each on 16 vCPUs (AMD EPYC, Intel Xeon).", "r²SCAN+rVV10 relaxation of the film that starts from the table's slab in our DFT code (72 atoms): 169 s on 16 vCPUs (Intel Xeon).", "r²SCAN+rVV10 single point of the film that starts from the table's slab in our DFT code (72 atoms): 72 s on 16 vCPUs (Intel Xeon).", "HSE06 band edges of CuAlS₂, at listed points and over the zone, in our DFT code (8 atoms): 19 s on 16 vCPUs (AMD EPYC)."]}